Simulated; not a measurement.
{"formula": "Ta4NbS8", "space_group": "P6_3/mmc", "property": "magnetic ground state among collinear orders", "method": {"name": "r²SCAN", "program": "dft", "known_error": "On metals with no moment on V to Ni or in an f shell in our tests, it told rightly whether a magnet has a net moment or is an antiferromagnet in 4 of 7, gave moments to 7 of 18 that have no magnetic order, and made weak magnets' moments several times too large. Its competing phases and elements may have used any of our builds. Put on one zero, their energies agreed within 0.13 meV per atom in nine of ten, but about one magnetic run in fifty ended in another state."}, "notes": ["The moments are spins alone, and a site's is that within a sphere whose radius is about 0.4 of its atom's shortest bond.", "The values with spin–orbit coupling rest on a further run, with no atom moved and the spins started along c. All the others leave it out.", "The polarisation is averaged over about 0.1 eV.", "r²SCAN can give a metal moments that are too large, or that the real one lacks, and can choose the wrong order."], "caution": "Some of these results are doubtful; see the notes after them.", "values": {"magnetic_order": "ferromagnetic", "kind_of_order_is_decided_in_this_method": true, "net_moment_μB_per_formula_unit": 1.52, "magnetisation_T": 0.073, "site_moments_μB": {"Nb": 1.02}, "spin_polarisation_at_fermi_level_percent": 20, "with_spin_orbit": {"sizes_of_spin_moments_μB": {"Nb": 1.02}, "net_spin_moment_μB_per_formula_unit": 1.57}, "without_it_on_the_same_k_points": {"sizes_of_spin_moments_μB": {"Nb": 1.01}, "net_spin_moment_μB_per_formula_unit": 1.46}, "list_of_orders": [{"order": "parallel spins", "energy_meV_per_magnetic_atom": 0}, {"order": "spins opposed in none of the Nb–Nb pairs at 6.36 Å and 2/3 at 6.65 Å", "energy_meV_per_magnetic_atom": 7.8}, {"order": "spins opposed in half of the Nb–Nb pairs at 6.36 Å and 2/3 at 6.65 Å", "energy_meV_per_magnetic_atom": 14.8}, {"order": "spins opposed in all of the Nb–Nb pairs at 6.36 Å and 2/3 at 6.65 Å", "energy_meV_per_magnetic_atom": 18.6}]}, "structure": {"cell": {"a": 6.646, "c": 12.713}, "sites": [["Ta", "2b", 0, 0, 0.25], ["Ta", "6h", 0.4949, 0.9898, 0.25], ["Nb", "2a", 0, 0, 0], ["S", "4f", "1/3", "2/3", 0.1248], ["S", "12k", 0.1674, 0.3348, 0.6269]], "relaxed_in": "r²SCAN", "starting_structure": "a guess, made by putting other elements into another crystal's structure, and relaxing or resizing it with learned potentials"}, "ground_state": {"method": "r²SCAN", "program": "dft", "energy_above_hull_meV_per_atom": 0}, "notes_on_the_results": {"notes": ["By their coarse meshes of k-points, the list's energies can be several meV off.", "This is the lowest state found from nine collinear starts. The list's distances and energies, per Nb, are from rougher runs with fewer k-points, on the structure relaxed from parallel spins. With the two compared states relaxed and with the full k-points, the best other state lies 10.3 meV per Nb higher. The list leaves out further states, from +21 up."]}}